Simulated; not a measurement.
{"subject": "Diffusion of Ge's own atoms, at charge 0, along the Σ9 (221)[1-10] symmetric tilt boundary of Ge (diamond)", "series": ["Diffusion of the host's own atoms along grain boundaries of Ge (diamond), in which the boundary changes"], "method": "Plane-wave PAW r²SCAN, at a cutoff of 360 eV, with no spin–orbit coupling, zero-point energy, tunnelling or entropy. The periodic cell has 204 sites and one defect, 12.0 Å from its images. Its size is fixed, as are the atoms at its second boundary, 16.2 Å away. The perfect crystal's cell has 216 sites, and meshes that are about as dense. A learned potential proposed the defect's forms and the hops between them, some of several atoms at once, within about 4.5 Å of the boundary. An optimiser of ours then relaxed on r²SCAN's forces the forms that might be lowest, and the forms and saddles of the lowest routes, aiming at 0.03 eV/Å, on 4 k-points and with a Gaussian smearing of 0.01 eV. Those runs had no spin. Hops in which atoms pass from site to site in a ring round the cell were left out. Each relaxed hop was traced from end to end, in steps that move no atom by more than about 0.7 Å, so a short one may have no points but its ends and its top. No frequencies were calculated. Each energy is a single point on 4 k-points, with a search for lower electronic states, extrapolated from a smearing of 0.01 eV. In the hybrids that search is the program's lighter one. The other methods are such single points on r²SCAN's deciding structures, on 4 k-points, scaled to their own volume of Ge: HSE06 (300 eV, lengths × 1.0015), DD-PBE0 (300 eV, lengths × 1.0113) and PBEsol (300 eV, lengths × 0.9995). Lengths, charges and moments are r²SCAN's. DD-PBE0 is a dielectric-dependent hybrid, whose share of exact exchange, 0.057, is one over r²SCAN's electronic permittivity of the host. Levels are means over the k-points, counted from the perfect crystal's valence edge. One with little share near the defect is the host's. A route is a chain of hops that carries the defect on without end, at least partly along the named direction, and its migration barrier is its highest point over that defect's lowest form. An activation energy adds the cost of forming that defect, with the host's atoms taken from or given to the perfect crystal.", "known_errors": "In random cases with a gap, a second search, twice as hard and on another potential, changed the easiest direction's value by 0.14 eV on average (10% of the mean value), and by over 0.1 eV in 2 of 12, and the other direction's by 0.05 eV on average (3% of the mean value), and by over 0.1 eV in 1 of 10. In tests, mostly of metals' grain boundaries, a new search in a cell of about twice the area changed the easiest direction's value by 0.15 eV on average (8% of the mean value), and by over 0.1 eV in 7 of 12, and the other direction's by 0.13 eV on average (6% of the mean value), and by over 0.1 eV in 3 of 11. One ordered boundary or interface at 0 K isn't a real one, which is more disordered and has many routes.", "lab_check": "Too few measurements could be compared to pass or fail our migration barriers in semiconductors. The mean error of r²SCAN was 1.39 eV for 5 activation energies of guests in polycrystalline Si, two of them of one guest (51% of their size, with 4 of ours too low). A dopant's measured one includes the cost of forming the defect that carries it, which a migration barrier doesn't. Counted instead from the dopant on its site, as we did only afterwards, As's two values are 30 and 33% too low.", "clean_boundary": {"method": "r²SCAN", "crystal": "diamond", "sigma": 9, "disorientation_deg": 38.94, "energy_J_m2": 0.194, "excess_volume_A": 0.09, "work_of_separation_J_m2": 2.35, "roomiest_hole_radius_A": 2.74, "roomiest_hole_radius_in_the_bulk_A": 2.46, "repeat_in_coincidence_cells": 1, "found_by": "A search of 1,113 trials on interatomic potentials, ranked by the learned PET-MAD, varied the grains' slide, the boundary's number of atoms and its repeat, at the crystal's composition. r²SCAN relaxed the lowest candidates, and this is the lowest of those that ended soundly, or the simplest that ties with it."}, "gap_of_the_perfect_crystal_eV": {"r²SCAN": 0.35, "HSE06": 0.7, "DD-PBE0": 0.0, "PBEsol": 0.0}, "doubts": ["Some of these results are doubtful; see the notes after them."], "in_the_perfect_crystal": [{"defect": "the Ge vacancy", "searched": {"PET-MAD": {"starts": 5, "forms": 1, "paths": 2}, "r²SCAN": {"forms": 1, "paths": 1}}, "forms": [{"form": "A", "emptiest_Ge_site_before_it_was_emptied": {"neighbours_A": {"Ge": [2.46, 2.46, 2.46, 2.46]}, "next_atom_beyond_those_A": 4.01, "Voronoi_volume_A3": 22.9}, "nearest_atom_to_that_site_now_A": 2.1, "levels": {"r²SCAN": {"highest_filled": {"eV": -0.19, "share_near_the_defect": 0.25}, "lowest_empty": {"eV": 0.02, "share_near_the_defect": 0.22}}, "HSE06": {"highest_filled": {"eV": -0.1, "share_near_the_defect": 0.24}, "lowest_empty": {"eV": 0.15, "share_near_the_defect": 0.26}}}, "over_the_lowest_form_eV": {"r²SCAN": 0.0}}], "formation_energy_eV": {"r²SCAN": 3.02, "HSE06": 3.46, "DD-PBE0": 2.68, "PBEsol": 2.36}, "main_hops": [{"hop": 1, "between_forms": ["A", "A"], "atoms_that_move_A": [["Ge", 1.75]], "Ge_at_the_top": {"neighbours_A": {"Ge": [2.8, 2.8, 2.81, 2.81, 2.82, 2.82]}, "next_atom_beyond_those_A": 4.17, "Voronoi_volume_A3": 22.7, "Bader_charge_e": 0.14}, "levels": {"r²SCAN": {"highest_filled": {"eV": -0.18, "share_near_the_defect": 0.27}, "lowest_empty": {"eV": -0.04, "share_near_the_defect": 0.24}}, "HSE06": {"highest_filled": {"eV": 0.01, "share_near_the_defect": 0.32}, "lowest_empty": {"eV": 0.15, "share_near_the_defect": 0.29}, "cell_moment_muB": 1.49}}, "top_over_its_two_ends_eV": {"r²SCAN": [0.19, 0.19]}, "top_over_the_lowest_form_eV": {"r²SCAN": 0.19}}], "lowest_route_in_any_direction": {"hops_in_a_repeat": 2, "repeat_A": 4.02, "highest_hop": 1, "migration_barrier_eV": {"r²SCAN": 0.19, "HSE06": 0.2, "DD-PBE0": 0.18, "PBEsol": 0.09}}}, {"defect": "the Ge interstitial", "searched": {"PET-MAD": {"starts": 72, "forms": 5, "paths": 291}, "r²SCAN": {"forms": 2, "paths": 1, "further_tops_looked_at": 6}}, "forms": [{"form": "A", "Ge_atom_farthest_off_a_site": {"neighbours_A": {"Ge": [2.44, 2.56, 2.63, 2.63, 3.0, 3.02, 3.02]}, "next_atom_beyond_those_A": 3.47, "Voronoi_volume_A3": 20.9, "from_the_nearest_Ge_site_A": 1.51, "Bader_charge_e": 0.0}, "host_atoms_well_off_their_sites": 2, "levels": {"r²SCAN": {"highest_filled": {"eV": -0.19, "share_near_the_defect": 0.11}, "lowest_empty": {"eV": 0.7, "share_near_the_defect": 0.27}}, "HSE06": {"highest_filled": {"eV": -0.17, "share_near_the_defect": 0.14}, "lowest_empty": {"eV": 1.0, "share_near_the_defect": 0.26}}}, "over_the_lowest_form_eV": {"r²SCAN": 0.0}}, {"form": "B", "Ge_atom_farthest_off_a_site": {"neighbours_A": {"Ge": [2.59, 2.59, 2.59, 2.59, 2.92, 2.92, 2.92, 2.92, 2.93, 2.94]}, "next_atom_beyond_those_A": 4.74, "Voronoi_volume_A3": 18.4, "from_the_nearest_Ge_site_A": 2.45, "Bader_charge_e": 0.25}, "host_atoms_well_off_their_sites": 1, "levels": {"r²SCAN": {"highest_filled": {"eV": 0.7, "share_near_the_defect": 0.2}, "lowest_empty": {"eV": 0.79, "share_near_the_defect": 0.19}}}, "over_the_lowest_form_eV": {"r²SCAN": 0.67}}], "formation_energy_eV": {"r²SCAN": 3.86, "HSE06": 3.77, "DD-PBE0": 3.21, "PBEsol": 2.99}, "main_hops": [{"hop": 1, "between_forms": ["A", "A"], "atoms_that_move_A": [["Ge", 1.88], ["Ge", 1.37], ["Ge", 1.37]], "Ge_at_the_top": {"neighbours_A": {"Ge": [2.35, 2.35, 2.61, 2.62, 2.89, 2.9]}, "next_atom_beyond_those_A": 3.7, "Voronoi_volume_A3": 20.6, "Bader_charge_e": -0.1}, "levels": {"r²SCAN": {"highest_filled": {"eV": -0.08, "share_near_the_defect": 0.51}, "lowest_empty": {"eV": 0.65, "share_near_the_defect": 0.36}}, "HSE06": {"highest_filled": {"eV": -0.05, "share_near_the_defect": 0.53}, "lowest_empty": {"eV": 0.95, "share_near_the_defect": 0.35}}}, "top_over_its_two_ends_eV": {"r²SCAN": [0.62, 0.62]}, "top_over_the_lowest_form_eV": {"r²SCAN": 0.62}}], "lowest_route_in_any_direction": {"hops_in_a_repeat": 4, "repeat_A": 4.02, "highest_hop": 1, "migration_barrier_eV": {"r²SCAN": 0.62, "HSE06": 0.74, "DD-PBE0": 0.72, "PBEsol": 0.75}}}], "at_the_boundary": [{"defect": "the Ge vacancy", "searched": {"PET-MAD": {"starts": 42, "forms": 8, "paths": 23}, "r²SCAN": {"forms": 8, "paths": 5, "further_tops_looked_at": 10}}, "forms": [{"form": "A", "emptiest_Ge_site_before_it_was_emptied": {"height_A": 2.18, "neighbours_A": {"Ge": [2.45, 2.45, 2.46, 2.49]}, "next_atom_beyond_those_A": 3.84, "Voronoi_volume_A3": 24.3}, "nearest_atom_to_that_site_now_A": 2.13, "levels": {"r²SCAN": {"highest_filled": {"eV": -0.33, "share_near_the_defect": 0.06}, "lowest_empty": {"eV": 0.1, "share_near_the_defect": 0.31}}, "HSE06": {"highest_filled": {"eV": -0.3, "share_near_the_defect": 0.08}, "lowest_empty": {"eV": 0.34, "share_near_the_defect": 0.32}}}, "over_the_lowest_form_eV": {"r²SCAN": 0.0}}, {"form": "B", "emptiest_Ge_site_before_it_was_emptied": {"height_A": 0.28, "neighbours_A": {"Ge": [2.42, 2.47, 2.47, 2.49]}, "next_atom_beyond_those_A": 3.77, "Voronoi_volume_A3": 23.0}, "nearest_atom_to_that_site_now_A": 1.24, "host_atoms_well_off_their_sites": 1, "levels": {"r²SCAN": {"highest_filled": {"eV": -0.1, "share_near_the_defect": 0.21}, "lowest_empty": {"eV": 0.29, "share_near_the_defect": 0.26}}, "HSE06": {"highest_filled": {"eV": 0.04, "share_near_the_defect": 0.23}, "lowest_empty": {"eV": 0.5, "share_near_the_defect": 0.27}, "cell_moment_muB": 0.47}}, "over_the_lowest_form_eV": {"r²SCAN": 0.06}}, {"form": "C", "emptiest_Ge_site_before_it_was_emptied": {"height_A": 1.3, "neighbours_A": {"Ge": [2.43, 2.43, 2.44, 2.45]}, "next_atom_beyond_those_A": 3.77, "Voronoi_volume_A3": 22.9}, "nearest_atom_to_that_site_now_A": 1.97, "levels": {"r²SCAN": {"highest_filled": {"eV": 0.04, "share_near_the_defect": 0.33}, "lowest_empty": {"eV": 0.32, "share_near_the_defect": 0.33}}}, "over_the_lowest_form_eV": {"r²SCAN": 0.07}}, {"form": "D", "emptiest_Ge_site_before_it_was_emptied": {"height_A": 0.72, "neighbours_A": {"Ge": [2.45, 2.46, 2.47, 2.47]}, "next_atom_beyond_those_A": 3.57, "Voronoi_volume_A3": 23.7}, "nearest_atom_to_that_site_now_A": 2.14, "levels": {"r²SCAN": {"highest_filled": {"eV": -0.33, "share_near_the_defect": 0.08}, "lowest_empty": {"eV": 0.01, "share_near_the_defect": 0.3}}}, "over_the_lowest_form_eV": {"r²SCAN": 0.21}}, {"form": "E", "emptiest_Ge_site_before_it_was_emptied": {"height_A": 3.47, "neighbours_A": {"Ge": [2.46, 2.46, 2.46, 2.5]}, "next_atom_beyond_those_A": 3.96, "Voronoi_volume_A3": 23.4}, "nearest_atom_to_that_site_now_A": 2.14, "levels": {"r²SCAN": {"highest_filled": {"eV": -0.15, "share_near_the_defect": 0.27}, "lowest_empty": {"eV": 0.17, "share_near_the_defect": 0.33}}}, "over_the_lowest_form_eV": {"r²SCAN": 0.26}}, {"form": "F", "emptiest_Ge_site_before_it_was_emptied": {"height_A": 4.06, "neighbours_A": {"Ge": [2.46, 2.46, 2.46, 2.46]}, "next_atom_beyond_those_A": 3.96, "Voronoi_volume_A3": 23.0}, "nearest_atom_to_that_site_now_A": 2.15, "levels": {"r²SCAN": {"highest_filled": {"eV": -0.1, "share_near_the_defect": 0.27}, "lowest_empty": {"eV": 0.05, "share_near_the_defect": 0.3}, "cell_moment_muB": 0.5}}, "over_the_lowest_form_eV": {"r²SCAN": 0.27}}, {"form": "G", "emptiest_Ge_site_before_it_was_emptied": {"height_A": 4.5, "neighbours_A": {"Ge": [2.46, 2.46, 2.47, 2.47]}, "next_atom_beyond_those_A": 3.96, "Voronoi_volume_A3": 23.0}, "nearest_atom_to_that_site_now_A": 2.17, "levels": {"r²SCAN": {"highest_filled": {"eV": -0.18, "share_near_the_defect": 0.28}, "lowest_empty": {"eV": 0.03, "share_near_the_defect": 0.3}, "cell_moment_muB": 1.0}}, "over_the_lowest_form_eV": {"r²SCAN": 0.29}}, {"form": "H", "emptiest_Ge_site_before_it_was_emptied": {"height_A": 3.04, "neighbours_A": {"Ge": [2.46, 2.46, 2.46, 2.47]}, "next_atom_beyond_those_A": 4.01, "Voronoi_volume_A3": 23.3}, "nearest_atom_to_that_site_now_A": 2.12, "levels": {"r²SCAN": {"highest_filled": {"eV": -0.12, "share_near_the_defect": 0.28}, "lowest_empty": {"eV": 0.16, "share_near_the_defect": 0.31}}}, "over_the_lowest_form_eV": {"r²SCAN": 0.31}}], "formation_energy_eV": {"r²SCAN": 2.9, "HSE06": 3.08, "DD-PBE0": 2.62, "PBEsol": 2.36}, "main_hops": [{"hop": 1, "between_forms": ["C", "A"], "atoms_that_move_A": [["Ge", 2.11], ["Ge", 2.04]], "Ge_at_the_top": {"height_A": 2.51, "neighbours_A": {"Ge": [2.72, 2.78, 2.8, 2.8, 2.84, 2.92]}, "next_atom_beyond_those_A": 3.65, "Voronoi_volume_A3": 23.0, "Bader_charge_e": 0.06, "moment_muB": 0.0}, "levels": {"r²SCAN": {"highest_filled": {"eV": -0.03, "share_near_the_defect": 0.38}, "lowest_empty": {"eV": 0.03, "share_near_the_defect": 0.4}, "cell_moment_muB": 0.5}, "HSE06": {"highest_filled": {"eV": -0.16, "share_near_the_defect": 0.39}, "lowest_empty": {"eV": 0.15, "share_near_the_defect": 0.42}}}, "top_over_its_two_ends_eV": {"r²SCAN": [0.26, 0.33]}, "top_over_the_lowest_form_eV": {"r²SCAN": 0.33}}, {"hop": 2, "between_forms": ["C", "D"], "atoms_that_move_A": [["Ge", 2.21], ["Ge", 2.13], ["Ge", 2.09]], "Ge_at_the_top": {"height_A": 0.63, "neighbours_A": {"Ge": [2.69, 2.72, 2.81, 2.83, 2.96, 2.99]}, "next_atom_beyond_those_A": 3.66, "Voronoi_volume_A3": 23.2, "Bader_charge_e": 0.1}, "levels": {"r²SCAN": {"highest_filled": {"eV": -0.08, "share_near_the_defect": 0.39}, "lowest_empty": {"eV": 0.26, "share_near_the_defect": 0.46}}}, "top_over_its_two_ends_eV": {"r²SCAN": [0.38, 0.24]}, "top_over_the_lowest_form_eV": {"r²SCAN": 0.45}}, {"hop": 3, "between_forms": ["C", "D"], "atoms_that_move_A": [["Ge", 2.11]], "Ge_at_the_top": {"height_A": 0.37, "neighbours_A": {"Ge": [2.58, 2.68, 2.69, 2.92, 2.94, 3.05]}, "next_atom_beyond_those_A": 3.62, "Voronoi_volume_A3": 23.5, "Bader_charge_e": 0.11, "moment_muB": 0.01}, "levels": {"r²SCAN": {"highest_filled": {"eV": -0.05, "share_near_the_defect": 0.37}, "lowest_empty": {"eV": 0.18, "share_near_the_defect": 0.41}, "cell_moment_muB": 0.37}, "HSE06": {"highest_filled": {"eV": 0.03, "share_near_the_defect": 0.38}, "lowest_empty": {"eV": 0.37, "share_near_the_defect": 0.43}}}, "top_over_its_two_ends_eV": {"r²SCAN": [0.46, 0.31]}, "top_over_the_lowest_form_eV": {"r²SCAN": 0.52}}], "lowest_route_along_[1-10]": {"hops_in_a_repeat": 2, "repeat_A": {"[1-10]": 4.01, "[11-4]": 0.0}, "highest_hop": 1, "migration_barrier_eV": {"r²SCAN": 0.33, "HSE06": 0.44, "DD-PBE0": 0.27, "PBEsol": 0.24}}, "lowest_route_along_[11-4]": {"hops_in_a_repeat": 4, "repeat_A": {"[1-10]": 0.0, "[11-4]": 12.04}, "highest_hop": 3, "migration_barrier_eV": {"r²SCAN": 0.52, "HSE06": 0.7, "DD-PBE0": 0.45, "PBEsol": 0.45}}}, {"defect": "the Ge interstitial", "searched": {"PET-MAD": {"starts": 140, "forms": 31, "paths": 600}, "r²SCAN": {"forms": 6, "paths": 10, "further_tops_looked_at": 37}}, "forms": [{"form": "A", "Ge_atom_farthest_off_a_site": {"height_A": 0.86, "neighbours_A": {"Ge": [2.36, 2.41]}, "next_atom_beyond_those_A": 2.92, "Voronoi_volume_A3": 22.8, "from_the_nearest_Ge_site_A": 2.04, "Bader_charge_e": 0.08}, "host_atoms_well_off_their_sites": 1, "levels": {"r²SCAN": {"highest_filled": {"eV": -0.09, "share_near_the_defect": 0.4}, "lowest_empty": {"eV": 0.76, "share_near_the_defect": 0.21}}, "HSE06": {"highest_filled": {"eV": -0.06, "share_near_the_defect": 0.4}, "lowest_empty": {"eV": 1.07, "share_near_the_defect": 0.2}}}, "over_the_lowest_form_eV": {"r²SCAN": 0.0}}, {"form": "B", "Ge_atom_farthest_off_a_site": {"height_A": 0.85, "neighbours_A": {"Ge": [2.65, 2.65, 2.73, 2.77, 2.83, 2.83, 2.84]}, "next_atom_beyond_those_A": 3.72, "Voronoi_volume_A3": 22.6, "from_the_nearest_Ge_site_A": 2.51, "Bader_charge_e": -0.07}, "host_atoms_well_off_their_sites": 1, "levels": {"r²SCAN": {"highest_filled": {"eV": 0.17, "share_near_the_defect": 0.51}, "lowest_empty": {"eV": 0.77, "share_near_the_defect": 0.15}}, "HSE06": {"highest_filled": {"eV": 0.23, "share_near_the_defect": 0.52}, "lowest_empty": {"eV": 1.08, "share_near_the_defect": 0.14}}}, "over_the_lowest_form_eV": {"r²SCAN": 0.01}}, {"form": "C", "Ge_atom_farthest_off_a_site": {"height_A": 1.58, "neighbours_A": {"Ge": [2.46, 2.6, 2.64, 2.66]}, "next_atom_beyond_those_A": 3.02, "Voronoi_volume_A3": 21.8, "from_the_nearest_Ge_site_A": 1.64, "Bader_charge_e": 0.06}, "host_atoms_well_off_their_sites": 2, "levels": {"r²SCAN": {"highest_filled": {"eV": -0.25, "share_near_the_defect": 0.26}, "lowest_empty": {"eV": 0.7, "share_near_the_defect": 0.25}}}, "over_the_lowest_form_eV": {"r²SCAN": 0.18}}, {"form": "D", "Ge_atom_farthest_off_a_site": {"height_A": 0.2, "neighbours_A": {"Ge": [2.49, 2.59, 2.62, 2.62]}, "next_atom_beyond_those_A": 2.93, "Voronoi_volume_A3": 21.7, "from_the_nearest_Ge_site_A": 1.66, "Bader_charge_e": 0.05}, "host_atoms_well_off_their_sites": 2, "levels": {"r²SCAN": {"highest_filled": {"eV": -0.25, "share_near_the_defect": 0.26}, "lowest_empty": {"eV": 0.78, "share_near_the_defect": 0.09}}}, "over_the_lowest_form_eV": {"r²SCAN": 0.29}}, {"form": "E", "Ge_atom_farthest_off_a_site": {"height_A": 0.8, "neighbours_A": {"Ge": [2.48, 2.63, 2.63, 2.66]}, "next_atom_beyond_those_A": 2.98, "Voronoi_volume_A3": 21.8, "from_the_nearest_Ge_site_A": 1.62, "Bader_charge_e": 0.06}, "host_atoms_well_off_their_sites": 2, "levels": {"r²SCAN": {"highest_filled": {"eV": -0.23, "share_near_the_defect": 0.3}, "lowest_empty": {"eV": 0.75, "share_near_the_defect": 0.23}}}, "over_the_lowest_form_eV": {"r²SCAN": 0.29}}, {"form": "F", "Ge_atom_farthest_off_a_site": {"height_A": 1.87, "neighbours_A": {"Ge": [2.47, 2.56, 2.64, 2.65, 3.09, 3.1]}, "next_atom_beyond_those_A": 3.61, "Voronoi_volume_A3": 23.3, "from_the_nearest_Ge_site_A": 1.65, "Bader_charge_e": 0.02}, "host_atoms_well_off_their_sites": 2, "levels": {"r²SCAN": {"highest_filled": {"eV": -0.24, "share_near_the_defect": 0.24}, "lowest_empty": {"eV": 0.68, "share_near_the_defect": 0.23}}}, "over_the_lowest_form_eV": {"r²SCAN": 0.42}}], "formation_energy_eV": {"r²SCAN": 2.83, "HSE06": 2.8, "DD-PBE0": 2.39, "PBEsol": 2.1}, "main_hops": [{"hop": 1, "between_forms": ["A", "B"], "atoms_that_move_A": [["Ge", 2.01]], "Ge_at_the_top": {"height_A": 0.93, "neighbours_A": {"Ge": [2.57, 2.73, 2.78, 2.88, 2.88, 3.16, 3.17]}, "next_atom_beyond_those_A": 3.31, "Voronoi_volume_A3": 22.6, "Bader_charge_e": 0.03, "moment_muB": 0.57}, "levels": {"r²SCAN": {"highest_filled": {"eV": 0.36, "share_near_the_defect": 0.51}, "lowest_empty": {"eV": 0.65, "share_near_the_defect": 0.34}, "cell_moment_muB": 2.0}}, "top_over_its_two_ends_eV": {"r²SCAN": [0.18, 0.17]}, "top_over_the_lowest_form_eV": {"r²SCAN": 0.18}}, {"hop": 2, "between_forms": ["B", "A"], "atoms_that_move_A": [["Ge", 1.09]], "Ge_at_the_top": {"height_A": 0.82, "neighbours_A": {"Ge": [2.59, 2.67, 2.82, 2.85, 3.0, 3.03, 3.13, 3.16]}, "next_atom_beyond_those_A": 3.36, "Voronoi_volume_A3": 22.4, "Bader_charge_e": 0.08, "moment_muB": 0.02}, "levels": {"r²SCAN": {"highest_filled": {"eV": 0.35, "share_near_the_defect": 0.45}, "lowest_empty": {"eV": 0.67, "share_near_the_defect": 0.35}}}, "top_over_its_two_ends_eV": {"r²SCAN": [0.25, 0.26]}, "top_over_the_lowest_form_eV": {"r²SCAN": 0.26}}, {"hop": 3, "between_forms": ["B", "B"], "atoms_that_move_A": [["Ge", 2.07]], "Ge_at_the_top": {"height_A": 0.89, "neighbours_A": {"Ge": [2.51, 2.61, 2.72, 2.73, 3.09, 3.09, 3.19, 3.19, 3.32, 3.32]}, "next_atom_beyond_those_A": 3.76, "Voronoi_volume_A3": 23.0, "Bader_charge_e": -0.07}, "levels": {"r²SCAN": {"highest_filled": {"eV": 0.54, "share_near_the_defect": 0.48}, "lowest_empty": {"eV": 0.76, "share_near_the_defect": 0.24}}, "HSE06": {"highest_filled": {"eV": 0.69, "share_near_the_defect": 0.52}, "lowest_empty": {"eV": 1.07, "share_near_the_defect": 0.22}}}, "top_over_its_two_ends_eV": {"r²SCAN": [0.46, 0.46]}, "top_over_the_lowest_form_eV": {"r²SCAN": 0.47}}, {"hop": 4, "between_forms": ["B", "E"], "atoms_that_move_A": [["Ge", 1.75], ["Ge", 1.41]], "Ge_at_the_top": {"height_A": 0.91, "neighbours_A": {"Ge": [2.39, 2.39, 2.44, 2.59]}, "next_atom_beyond_those_A": 3.35, "Voronoi_volume_A3": 23.3, "Bader_charge_e": -0.16}, "levels": {"r²SCAN": {"highest_filled": {"eV": 0.31, "share_near_the_defect": 0.55}, "lowest_empty": {"eV": 0.73, "share_near_the_defect": 0.33}}}, "top_over_its_two_ends_eV": {"r²SCAN": [0.95, 0.67]}, "top_over_the_lowest_form_eV": {"r²SCAN": 0.96}}, {"hop": 5, "between_forms": ["E", "A"], "atoms_that_move_A": [["Ge", 2.2], ["Ge", 2.14], ["Ge", 1.43]], "Ge_at_the_top": {"height_A": 0.72, "neighbours_A": {"Ge": [2.4, 2.56, 2.69, 2.74, 2.78]}, "next_atom_beyond_those_A": 3.59, "Voronoi_volume_A3": 22.5, "Bader_charge_e": -0.01}, "levels": {"r²SCAN": {"highest_filled": {"eV": -0.17, "share_near_the_defect": 0.46}, "lowest_empty": {"eV": 0.5, "share_near_the_defect": 0.51}}, "HSE06": {"highest_filled": {"eV": -0.11, "share_near_the_defect": 0.5}, "lowest_empty": {"eV": 0.78, "share_near_the_defect": 0.52}}}, "top_over_its_two_ends_eV": {"r²SCAN": [0.84, 1.13]}, "top_over_the_lowest_form_eV": {"r²SCAN": 1.13}}], "lowest_route_along_[1-10]": {"hops_in_a_repeat": 3, "repeat_A": {"[1-10]": 4.02, "[11-4]": 0.0}, "highest_hop": 3, "migration_barrier_eV": {"r²SCAN": 0.47, "HSE06": 0.51, "DD-PBE0": 0.37, "PBEsol": 0.38}}, "lowest_route_along_[11-4]": {"hops_in_a_repeat": 6, "repeat_A": {"[1-10]": 0.0, "[11-4]": 12.04}, "highest_hop": 5, "migration_barrier_eV": {"r²SCAN": 1.13, "HSE06": 1.18, "DD-PBE0": 0.96, "PBEsol": 0.9}}}], "result": {"in the perfect crystal": {"carried_in_r²SCAN_by": "the Ge vacancy", "activation_energy_eV": {"r²SCAN": 3.21, "HSE06": 3.66, "DD-PBE0": 2.86, "PBEsol": 2.45}}, "along [1-10]": {"carried_in_r²SCAN_by": "the Ge vacancy", "activation_energy_eV": {"r²SCAN": 3.22, "HSE06": 3.31, "DD-PBE0": 2.76, "PBEsol": 2.48}}, "along [11-4]": {"carried_in_r²SCAN_by": "the Ge vacancy", "activation_energy_eV": {"r²SCAN": 3.42, "HSE06": 3.78, "DD-PBE0": 3.08, "PBEsol": 2.82}}, "easiest_direction_less_the_perfect_crystal_eV": {"r²SCAN": 0.02, "HSE06": -0.35, "DD-PBE0": -0.11, "PBEsol": 0.03}, "agreement": "In HSE06 and DD-PBE0 the activation energy is lower along the boundary. In r²SCAN and PBEsol the difference is within 0.05 eV of zero. They span 0.38 eV, or 109% of the largest.", "log10_rates": {"about": "The common logarithm of (kT/h) exp(−E/kT), per second, with that activation energy as E. The prefactor is assumed, and entropies and correlation are left out, so it may be off by a few powers of ten.", "at_400_C": {"easiest direction": {"r²SCAN": -11.0, "HSE06": -11.6, "DD-PBE0": -7.5, "PBEsol": -5.4, "spread": 6.2}, "perfect crystal": {"r²SCAN": -10.9, "HSE06": -14.3, "DD-PBE0": -8.3, "PBEsol": -5.2, "spread": 9.1}}, "at_800_C": {"easiest direction": {"r²SCAN": -1.8, "HSE06": -2.2, "DD-PBE0": 0.4, "PBEsol": 1.7, "spread": 3.9}, "perfect crystal": {"r²SCAN": -1.7, "HSE06": -3.8, "DD-PBE0": -0.1, "PBEsol": 1.8, "spread": 5.6}}}}, "structures": {"of": "the Ge vacancy, at the boundary, relaxed in r²SCAN", "cell_A": [[12.042, 0.0, 0.0], [0.0, 12.042, 0.0], [0.0, 0.0, 32.3377]], "boundary_at_z_A": 16.17, "symbols": "Ge Ge Ge Ge Ge Ge Ge Ge Ge Ge Ge Ge Ge Ge Ge Ge Ge Ge Ge Ge Ge Ge Ge Ge Ge Ge Ge Ge Ge Ge Ge Ge Ge Ge Ge Ge Ge Ge Ge Ge Ge Ge Ge Ge Ge Ge Ge Ge Ge Ge Ge Ge Ge Ge Ge Ge Ge Ge Ge Ge Ge Ge Ge Ge Ge Ge Ge Ge Ge Ge Ge Ge Ge Ge Ge Ge Ge Ge Ge Ge Ge Ge Ge Ge Ge Ge Ge Ge Ge Ge Ge Ge Ge Ge Ge Ge Ge Ge Ge Ge Ge Ge Ge Ge Ge Ge Ge Ge Ge Ge Ge Ge Ge Ge Ge Ge Ge Ge Ge Ge Ge Ge Ge Ge Ge Ge Ge Ge Ge Ge Ge Ge Ge Ge Ge Ge Ge Ge Ge Ge Ge Ge Ge Ge Ge Ge Ge Ge Ge Ge Ge Ge Ge Ge Ge Ge Ge Ge Ge Ge Ge Ge Ge Ge Ge Ge Ge Ge Ge Ge Ge Ge Ge Ge Ge Ge Ge Ge Ge Ge Ge Ge Ge Ge Ge Ge Ge Ge Ge Ge Ge Ge Ge Ge Ge Ge Ge Ge Ge Ge Ge Ge Ge", "lowest_form_A": [[3.01, 7.22, 0.28], [1.0, 5.86, 0.72], [1.0, 10.48, 1.3], [3.01, 9.16, 1.72], [3.01, 3.14, 30.62], [1.0, 4.46, 31.04], [1.0, 11.88, 31.62], [3.01, 1.2, 32.06], [7.02, 7.22, 0.28], [5.02, 5.86, 0.72], [5.02, 10.48, 1.3], [7.02, 9.16, 1.72], [7.02, 3.14, 30.62], [5.02, 4.46, 31.04], [5.02, 11.88, 31.62], [7.02, 1.2, 32.06], [11.04, 7.22, 0.28], [9.03, 5.86, 0.72], [9.03, 10.48, 1.3], [11.04, 9.16, 1.72], [11.04, 3.14, 30.62], [9.03, 4.46, 31.04], [9.03, 11.88, 31.62], [11.04, 1.2, 32.06], [3.0, 1.59, 2.19], [1.0, 0.34, 2.83], [0.99, 5.03, 3.04], [3.0, 3.68, 3.49], [2.99, 8.39, 4.06], [0.99, 7.03, 4.5], [0.98, 11.68, 5.14], [2.99, 10.35, 5.55], [2.98, 3.01, 5.9], [0.98, 1.7, 6.46], [0.97, 6.34, 6.87], [2.98, 5.0, 7.36], [2.97, 9.69, 7.9], [0.97, 8.34, 8.32], [0.96, 1.01, 8.83], [2.97, 11.72, 9.31], [2.94, 4.31, 9.75], [0.92, 3.01, 10.26], [0.96, 7.66, 10.67], [2.87, 6.25, 11.26], [2.93, 11.13, 11.71], [0.99, 9.67, 12.12], [0.76, 2.7, 12.72], [2.83, 1.17, 13.16], [2.8, 5.54, 13.69], [1.06, 8.88, 14.44], [3.09, 7.62, 14.94], [3.02, 0.18, 15.42], [1.01, 10.83, 15.88], [1.3, 4.91, 16.21], [3.18, 6.27, 16.97], [3.07, 1.55, 17.46], [1.1, 2.95, 17.73], [1.06, 10.45, 18.34], [3.06, 11.7, 18.98], [3.1, 7.03, 19.28], [1.07, 8.35, 19.63], [1.07, 3.67, 20.13], [3.07, 5.0, 20.67], [3.06, 0.35, 21.29], [1.06, 1.7, 21.64], [1.05, 9.04, 22.04], [3.06, 10.34, 22.63], [3.06, 5.68, 23.04], [1.05, 7.04, 23.48], [1.05, 2.35, 24.0], [3.05, 3.67, 24.46], [3.05, 11.02, 25.0], [1.04, 0.34, 25.44], [1.04, 7.72, 25.86], [3.04, 9.03, 26.45], [3.04, 4.34, 26.8], [1.03, 5.67, 27.2], [1.03, 1.01, 27.82], [3.03, 2.37, 28.28], [3.03, 9.71, 28.86], [1.02, 11.06, 29.3], [1.02, 6.36, 29.51], [3.02, 7.61, 30.15], [7.02, 1.58, 2.19], [5.01, 0.33, 2.83], [5.0, 5.04, 3.04], [7.01, 3.68, 3.48], [7.0, 8.39, 4.06], [4.99, 7.03, 4.51], [4.99, 11.69, 5.15], [6.99, 10.33, 5.57], [7.0, 3.0, 5.88], [4.99, 1.7, 6.48], [4.98, 6.34, 6.88], [6.98, 4.99, 7.33], [6.97, 9.66, 7.93], [4.94, 8.32, 8.37], [4.98, 1.03, 8.86], [6.99, 11.7, 9.3], [6.97, 4.32, 9.71], [4.96, 3.02, 10.32], [4.88, 7.65, 10.74], [6.96, 6.37, 11.06], [6.99, 11.01, 11.66], [4.95, 9.71, 12.12], [4.95, 2.34, 12.73], [6.95, 0.95, 13.13], [7.0, 5.68, 13.36], [4.99, 4.42, 14.05], [5.08, 8.92, 14.43], [7.08, 7.58, 14.86], [7.07, 0.12, 15.44], [5.04, 10.85, 15.87], [5.14, 4.83, 16.5], [7.15, 6.18, 16.88], [7.1, 1.55, 17.45], [5.09, 2.86, 17.89], [5.07, 10.45, 18.34], [7.09, 11.69, 18.97], [7.11, 7.01, 19.2], [5.11, 8.38, 19.66], [5.08, 3.64, 20.22], [7.09, 5.01, 20.65], [7.08, 0.34, 21.28], [5.07, 1.67, 21.7], [5.09, 9.05, 22.05], [7.1, 10.34, 22.63], [7.08, 5.69, 23.03], [5.07, 7.05, 23.48], [5.06, 2.34, 24.04], [7.07, 3.68, 24.46], [7.07, 11.02, 25.01], [5.06, 0.33, 25.46], [5.05, 7.72, 25.86], [7.06, 9.03, 26.45], [7.05, 4.34, 26.8], [5.04, 5.68, 27.2], [5.04, 1.01, 27.84], [7.05, 2.37, 28.28], [7.04, 9.7, 28.86], [5.04, 11.06, 29.3], [5.03, 6.36, 29.52], [7.04, 7.61, 30.15], [11.03, 1.58, 2.18], [9.02, 0.33, 2.84], [9.02, 5.03, 3.03], [11.02, 3.68, 3.46], [11.02, 8.38, 4.06], [9.01, 7.03, 4.49], [9.0, 11.67, 5.15], [11.02, 10.34, 5.55], [11.01, 2.99, 5.86], [9.0, 1.69, 6.46], [8.99, 6.34, 6.86], [10.99, 4.99, 7.28], [11.01, 9.68, 7.89], [9.0, 8.33, 8.31], [8.99, 1.02, 8.84], [11.0, 11.7, 9.3], [10.99, 4.31, 9.63], [8.98, 3.01, 10.29], [8.99, 7.68, 10.66], [11.0, 6.3, 11.05], [11.03, 11.04, 11.67], [9.02, 9.67, 12.1], [8.95, 2.29, 12.68], [11.01, 1.02, 13.1], [11.18, 5.33, 13.28], [9.02, 4.38, 13.97], [9.13, 8.81, 14.39], [11.16, 7.42, 14.73], [11.06, 0.17, 15.42], [9.1, 10.78, 15.86], [9.14, 4.79, 16.42], [11.21, 6.12, 16.78], [11.13, 1.58, 17.42], [9.1, 2.86, 17.87], [9.1, 10.45, 18.33], [11.11, 11.72, 18.96], [11.13, 6.97, 19.13], [9.13, 8.35, 19.61], [9.09, 3.65, 20.21], [11.1, 5.01, 20.63], [11.09, 0.35, 21.28], [9.09, 1.68, 21.69], [9.1, 9.03, 22.02], [11.09, 10.35, 22.62], [11.09, 5.69, 23.01], [9.08, 7.04, 23.48], [9.07, 2.34, 24.03], [11.08, 3.68, 24.44], [11.08, 11.02, 25.0], [9.07, 0.34, 25.46], [9.07, 7.72, 25.86], [11.07, 9.03, 26.45], [11.07, 4.34, 26.79], [9.06, 5.68, 27.2], [9.06, 1.01, 27.84], [11.06, 2.37, 28.27], [11.06, 9.71, 28.86], [9.05, 11.06, 29.3], [9.05, 6.36, 29.51], [11.05, 7.61, 30.15]], "top_of_the_easiest_route_A": [[3.01, 7.22, 0.28], [1.0, 5.86, 0.72], [1.0, 10.48, 1.3], [3.01, 9.16, 1.72], [3.01, 3.14, 30.62], [1.0, 4.46, 31.04], [1.0, 11.88, 31.62], [3.01, 1.2, 32.06], [7.02, 7.22, 0.28], [5.02, 5.86, 0.72], [5.02, 10.48, 1.3], [7.02, 9.16, 1.72], [7.02, 3.14, 30.62], [5.02, 4.46, 31.04], [5.02, 11.88, 31.62], [7.02, 1.2, 32.06], [11.04, 7.22, 0.28], [9.03, 5.86, 0.72], [9.03, 10.48, 1.3], [11.04, 9.16, 1.72], [11.04, 3.14, 30.62], [9.03, 4.46, 31.04], [9.03, 11.88, 31.62], [11.04, 1.2, 32.06], [3.0, 1.59, 2.19], [1.0, 0.34, 2.82], [1.0, 5.03, 3.04], [3.0, 3.69, 3.48], [3.0, 8.38, 4.06], [0.99, 7.03, 4.5], [0.99, 11.68, 5.14], [3.0, 10.35, 5.54], [3.0, 3.01, 5.89], [0.99, 1.7, 6.46], [0.98, 6.34, 6.87], [3.0, 5.0, 7.34], [2.99, 9.69, 7.89], [0.98, 8.35, 8.3], [0.98, 1.01, 8.83], [3.0, 11.71, 9.3], [2.98, 4.33, 9.72], [0.99, 3.0, 10.26], [0.96, 7.68, 10.64], [2.81, 6.2, 11.32], [3.0, 11.04, 11.67], [1.0, 9.67, 12.1], [1.09, 2.59, 12.7], [2.99, 1.02, 13.11], [3.01, 7.42, 14.79], [2.05, 5.04, 13.65], [1.05, 8.86, 14.43], [3.04, 0.15, 15.42], [1.04, 10.82, 15.87], [1.19, 4.89, 16.29], [3.13, 6.23, 16.93], [3.06, 1.54, 17.45], [1.07, 2.92, 17.76], [1.05, 10.44, 18.34], [3.05, 11.69, 18.98], [3.07, 7.02, 19.24], [1.05, 8.35, 19.64], [1.05, 3.66, 20.15], [3.06, 5.0, 20.66], [3.05, 0.34, 21.29], [1.04, 1.69, 21.66], [1.04, 9.03, 22.04], [3.05, 10.34, 22.63], [3.04, 5.68, 23.03], [1.03, 7.04, 23.48], [1.03, 2.35, 24.01], [3.04, 3.67, 24.46], [3.04, 11.02, 25.0], [1.03, 0.33, 25.45], [1.03, 7.72, 25.86], [3.03, 9.03, 26.45], [3.03, 4.34, 26.8], [1.02, 5.67, 27.2], [1.02, 1.01, 27.83], [3.03, 2.37, 28.28], [3.02, 9.71, 28.86], [1.01, 11.06, 29.3], [1.01, 6.36, 29.51], [3.02, 7.61, 30.15], [7.02, 1.59, 2.19], [5.01, 0.34, 2.83], [5.01, 5.04, 3.04], [7.02, 3.68, 3.48], [7.01, 8.39, 4.06], [5.01, 7.03, 4.5], [5.0, 11.69, 5.14], [6.99, 10.33, 5.58], [7.01, 3.0, 5.88], [5.0, 1.7, 6.47], [5.0, 6.34, 6.88], [7.01, 4.99, 7.34], [6.96, 9.66, 7.93], [4.94, 8.3, 8.39], [5.0, 1.03, 8.85], [7.0, 11.71, 9.3], [7.0, 4.32, 9.72], [4.99, 3.02, 10.31], [4.87, 7.6, 10.77], [6.97, 6.37, 11.07], [7.01, 11.04, 11.67], [5.0, 9.67, 12.11], [5.01, 2.37, 12.72], [7.03, 0.99, 13.14], [6.96, 5.65, 13.36], [4.82, 4.5, 14.0], [5.0, 8.83, 14.42], [7.04, 7.58, 14.85], [7.04, 0.12, 15.44], [5.02, 10.78, 15.87], [5.08, 4.81, 16.45], [7.1, 6.18, 16.86], [7.06, 1.54, 17.45], [5.06, 2.86, 17.88], [5.06, 10.44, 18.34], [7.07, 11.69, 18.97], [7.08, 7.0, 19.19], [5.08, 8.36, 19.65], [5.06, 3.64, 20.22], [7.07, 5.01, 20.65], [7.06, 0.34, 21.29], [5.06, 1.68, 21.7], [5.07, 9.04, 22.05], [7.07, 10.34, 22.63], [7.06, 5.69, 23.02], [5.05, 7.04, 23.48], [5.05, 2.34, 24.04], [7.05, 3.68, 24.45], [7.06, 11.02, 25.01], [5.05, 0.33, 25.46], [5.04, 7.72, 25.86], [7.05, 9.02, 26.45], [7.04, 4.34, 26.8], [5.04, 5.67, 27.2], [5.04, 1.01, 27.84], [7.04, 2.37, 28.28], [7.04, 9.7, 28.86], [5.03, 11.06, 29.3], [5.03, 6.36, 29.51], [7.03, 7.61, 30.15], [11.03, 1.58, 2.19], [9.02, 0.33, 2.84], [9.02, 5.04, 3.04], [11.03, 3.68, 3.47], [11.03, 8.39, 4.06], [9.02, 7.03, 4.5], [9.0, 11.68, 5.16], [11.02, 10.35, 5.55], [11.02, 3.0, 5.87], [9.02, 1.69, 6.47], [9.01, 6.35, 6.87], [11.02, 4.99, 7.32], [11.01, 9.68, 7.9], [9.0, 8.35, 8.31], [9.01, 1.02, 8.85], [11.02, 11.71, 9.3], [11.02, 4.33, 9.69], [9.02, 3.02, 10.3], [8.99, 7.72, 10.66], [10.99, 6.36, 11.06], [11.07, 11.1, 11.69], [9.05, 9.72, 12.11], [9.04, 2.34, 12.7], [11.13, 1.1, 13.14], [11.24, 5.58, 13.33], [9.09, 4.44, 13.96], [9.06, 8.88, 14.42], [11.08, 7.56, 14.79], [11.08, 0.16, 15.42], [9.07, 10.82, 15.86], [9.11, 4.81, 16.42], [11.15, 6.17, 16.8], [11.1, 1.56, 17.44], [9.08, 2.86, 17.86], [9.08, 10.45, 18.33], [11.09, 11.7, 18.97], [11.1, 6.98, 19.15], [9.09, 8.35, 19.61], [9.07, 3.64, 20.2], [11.08, 5.0, 20.63], [11.08, 0.35, 21.28], [9.07, 1.68, 21.69], [9.08, 9.03, 22.02], [11.08, 10.34, 22.63], [11.08, 5.68, 23.01], [9.07, 7.04, 23.47], [9.06, 2.34, 24.03], [11.07, 3.68, 24.45], [11.07, 11.02, 25.0], [9.06, 0.33, 25.46], [9.06, 7.72, 25.86], [11.06, 9.03, 26.45], [11.06, 4.34, 26.79], [9.05, 5.67, 27.2], [9.05, 1.01, 27.84], [11.05, 2.37, 28.27], [11.05, 9.71, 28.86], [9.04, 11.06, 29.3], [9.04, 6.36, 29.51], [11.05, 7.61, 30.15]]}, "notes_on_the_results": {"doubts": ["For the Ge vacancy, at the boundary: in DD-PBE0, the program doubts its electronic state at its highest point along [11-4].", "For the Ge interstitial, at the boundary: in r²SCAN, DD-PBE0 and PBEsol, its highest point along [1-10] has a filled level above the crystal's conduction edge, so the defect's own charge there may not be the cell's.", "For the Ge interstitial, at the boundary: in DD-PBE0, the program doubts its electronic state at its highest point along [1-10]."]}, "run_times": ["search for forms and paths on the learned potential PET-MAD, 2 runs (203 to 205 atoms): 402 to 10,806 s each on 16 vCPUs (AMD EPYC, Intel Xeon).", "r²SCAN relaxations of forms, paths and saddles in the DFT code, 50 runs (203 to 217 atoms): 91 to 6,458 s each on 16 vCPUs (AMD EPYC, AMD EPYC 9755, Intel Xeon, Intel Xeon 6975P-C).", "search for forms and paths on the learned potential PET-MAD, 23 runs (203 to 217 atoms): 2 to 5,568 s each on 8 vCPUs (AMD EPYC, Intel Xeon).", "r²SCAN single point, with a search for lower electronic states, in the DFT code, 27 runs (203 to 217 atoms): 24 to 112 s each on one H100.", "HSE06 stresses of the perfect crystal, for its lattice, in the DFT code (2 atoms): 14 s on 16 vCPUs (AMD EPYC).", "HSE06 single point, with a search for lower electronic states, in the DFT code, 14 runs (203 to 217 atoms): 63 to 232 s each on one H100.", "r²SCAN electronic permittivity of the perfect crystal (2 atoms): 6 s on 16 vCPUs (AMD EPYC).", "DD-PBE0 stresses of the perfect crystal, for its lattice, in the DFT code (2 atoms): 16 s on 16 vCPUs (AMD EPYC).", "DD-PBE0 single point, with a search for lower electronic states, in the DFT code, 14 runs (203 to 217 atoms): 67 to 153 s each on one H100.", "PBEsol stresses of the perfect crystal, for its lattice, in the DFT code (2 atoms): 4 s on 16 vCPUs (AMD EPYC).", "PBEsol single point, with a search for lower electronic states, in the DFT code, 12 runs (203 to 217 atoms): 15 to 33 s each on one H100.", "r²SCAN single point, with a search for lower electronic states, in the DFT code, 2 runs (204 to 216 atoms): 422 to 516 s each on 32 vCPUs (AMD EPYC, Intel Xeon).", "PBEsol single point, with a search for lower electronic states, in the DFT code, 2 runs (204 to 216 atoms): 753 to 1,852 s each on 16 vCPUs (Intel Xeon).", "r²SCAN band edges of the perfect crystal (2 atoms): 3 s on 16 vCPUs (AMD EPYC).", "HSE06 band edges of the perfect crystal (2 atoms): 5 s on 16 vCPUs (AMD EPYC).", "DD-PBE0 band edges of the perfect crystal (2 atoms): 6 s on 16 vCPUs (AMD EPYC).", "PBEsol band edges of the perfect crystal (2 atoms): 4 s on 16 vCPUs (AMD EPYC)."]}